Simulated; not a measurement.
{"material": "amorphous Si₅₃Al₃₂Sc₁₅ oxynitride with 20% N", "family": "silicate, aluminate and oxynitride glasses", "design": {"Al": 32, "Mg": 0, "Sr": 0, "La": 0, "Y": 0, "Sc": 15, "Ta": 0, "Ti": 0, "nitrogen": 20}, "nominal_atomic_percent": {"Si": 20.35, "Al": 12.29, "Sc": 5.76, "O": 49.28, "N": 12.32}, "method": "One small cell of this glass, which a learned potential quenched from the melt. r²SCAN in the DFT code relaxed the atoms without spin, in a cell whose volume the potential had set, and HSE06 was run on the result. A gap lies between a cell's highest filled and lowest empty levels at Γ, so tail and defect states count. The formation energy is from the elements' crystals and O₂ and N₂ molecules, with no correction. The quench is many orders of magnitude faster than any real melt's, and the glass has no hydrogen or pores, so a deposited film may be denser or lighter. This composition may crystallise, unmix or lose nitrogen when it is really melted.", "check_against_measurements": "None of these values has been checked against measurements.", "atoms_in_the_cell": {"Al": 10, "N": 9, "O": 39, "Sc": 5, "Si": 15}, "shows_crystalline_order": false, "formation_energy_ev_per_atom": -2.732, "r2scan_gap_ev": 3.597, "hse06_gap_ev": 4.76, "relaxation": {"converged": true, "steps": 9, "energy_change_ev": -0.099, "largest_force_left_ev_per_angstrom": 0.049}, "structure_from_the_learned_potential": {"cubic_cell_side_angstrom": 9.918, "positions_angstrom": {"Al": [[7.006, 9.4, 6.116], [4.184, 1.981, 2.854], [9.446, 5.557, 4.026], [2.853, 2.359, 7.776], [6.288, 9.579, 3.572], [2.507, 2.544, 0.622], [7.098, 1.192, 1.329], [2.769, 7.427, 7.303], [8.97, 8.865, 3.279], [5.762, 6.968, 2.021]], "N": [[3.153, 7.523, 9.137], [7.222, 5.057, 7.221], [4.623, 1.988, 7.334], [3.488, 3.396, 1.945], [8.446, 0.527, 9.901], [1.067, 9.544, 9.435], [0.298, 9.619, 2.089], [0.687, 2.234, 0.949], [5.552, 7.846, 3.622]], "O": [[1.99, 0.957, 7.048], [1.355, 8.333, 6.951], [6.354, 7.667, 6.265], [3.893, 2.075, 4.654], [8.175, 2.348, 2.126], [5.329, 6.632, 8.411], [8.368, 4.7, 9.728], [9.914, 4.712, 7.593], [1.964, 3.327, 6.391], [6.007, 1.51, 9.87], [7.929, 9.362, 4.625], [8.334, 2.676, 8.065], [3.404, 1.367, 9.473], [7.778, 7.555, 8.424], [7.53, 9.321, 2.18], [9.484, 4.691, 2.29], [6.286, 3.02, 5.438], [7.997, 4.892, 4.628], [5.726, 1.111, 2.633], [1.655, 9.628, 4.425], [2.454, 8.153, 2.457], [7.046, 0.457, 7.51], [2.968, 5.725, 3.55], [2.87, 0.89, 2.388], [5.721, 8.121, 0.619], [5.48, 5.521, 5.225], [5.703, 0.375, 5.251], [0.499, 2.638, 3.734], [2.2, 5.647, 0.991], [4.93, 9.397, 8.415], [4.656, 5.755, 1.406], [9.59, 6.93, 0.617], [0.854, 5.531, 5.236], [9.492, 0.398, 7.324], [7.432, 6.397, 1.677], [3.702, 7.476, 5.741], [2.583, 3.602, 9.033], [2.43, 5.7, 7.376], [9.715, 7.272, 3.649]], "Sc": [[7.952, 8.308, 0.326], [2.002, 7.26, 4.313], [1.578, 7.736, 0.628], [1.798, 1.743, 5.0], [3.45, 5.392, 9.325]], "Si": [[1.855, 9.644, 2.8], [8.466, 4.266, 8.152], [9.697, 2.857, 2.281], [3.298, 5.068, 2.126], [4.903, 1.102, 8.786], [6.768, 4.565, 5.593], [5.18, 7.112, 5.074], [8.737, 5.617, 1.08], [0.176, 0.605, 0.595], [6.761, 6.659, 7.598], [4.748, 8.028, 9.229], [8.317, 1.064, 8.26], [1.294, 4.789, 6.638], [5.15, 1.881, 5.745], [1.037, 9.72, 7.75]]}}, "structure_relaxed_by_dft": {"cubic_cell_side_angstrom": 9.918, "positions_angstrom": {"Al": [[7.039, 9.414, 6.107], [4.19, 1.972, 2.829], [9.435, 5.549, 4.019], [2.844, 2.375, 7.785], [6.311, 9.573, 3.555], [2.505, 2.57, 0.624], [7.103, 1.202, 1.305], [2.774, 7.431, 7.328], [8.993, 8.851, 3.259], [5.778, 6.967, 2.021]], "N": [[3.144, 7.516, 9.162], [7.228, 5.06, 7.214], [4.613, 1.999, 7.328], [3.49, 3.411, 1.949], [8.449, 0.526, 9.906], [1.082, 9.547, 9.426], [0.314, 9.6, 2.065], [0.691, 2.235, 0.94], [5.557, 7.844, 3.626]], "O": [[1.976, 0.976, 7.053], [1.366, 8.34, 6.941], [6.38, 7.669, 6.266], [3.901, 2.066, 4.636], [8.184, 2.323, 2.154], [5.327, 6.643, 8.406], [8.379, 4.681, 9.727], [9.911, 4.675, 7.573], [1.984, 3.34, 6.382], [5.982, 1.523, 9.874], [7.954, 9.351, 4.617], [8.317, 2.662, 8.063], [3.382, 1.407, 9.445], [7.791, 7.545, 8.431], [7.543, 9.27, 2.179], [9.481, 4.673, 2.286], [6.285, 3.022, 5.422], [7.972, 4.909, 4.61], [5.74, 1.098, 2.62], [1.642, 9.684, 4.419], [2.444, 8.152, 2.496], [7.033, 0.446, 7.516], [2.957, 5.732, 3.58], [2.882, 0.876, 2.345], [5.728, 8.119, 0.618], [5.465, 5.522, 5.24], [5.727, 0.381, 5.25], [0.517, 2.636, 3.716], [2.197, 5.641, 1.014], [4.882, 9.401, 8.436], [4.645, 5.769, 1.448], [9.589, 6.918, 0.614], [0.839, 5.513, 5.227], [9.476, 0.38, 7.331], [7.431, 6.372, 1.66], [3.719, 7.494, 5.761], [2.558, 3.63, 9.029], [2.408, 5.71, 7.37], [9.747, 7.259, 3.65]], "Sc": [[7.977, 8.303, 0.322], [1.995, 7.251, 4.324], [1.555, 7.763, 0.656], [1.797, 1.77, 5.002], [3.417, 5.388, 9.351]], "Si": [[1.861, 9.658, 2.808], [8.467, 4.255, 8.154], [9.697, 2.845, 2.273], [3.3, 5.075, 2.151], [4.881, 1.11, 8.785], [6.756, 4.565, 5.587], [5.188, 7.121, 5.081], [8.738, 5.607, 1.076], [0.185, 0.61, 0.59], [6.765, 6.66, 7.611], [4.742, 8.023, 9.243], [8.307, 1.05, 8.268], [1.292, 4.786, 6.625], [5.147, 1.876, 5.743], [1.037, 9.725, 7.738]]}}, "run_times": ["a learned potential's quench at 7 K/ps in LAMMPS, 4 melts to a run, 4 runs (401 atoms): 3,861 to 4,899 s each on 4 vCPUs (AMD EPYC).", "a learned potential's quench of 6 small cells in LAMMPS (81 atoms): 202 s on 4 vCPUs (AMD EPYC).", "r²SCAN relaxation, 6 runs (78 to 81 atoms): 16 to 91 s each on 16 vCPUs (AMD EPYC, Intel Xeon).", "r²SCAN single point, 6 runs (78 to 81 atoms): 5 to 20 s each on 16 vCPUs (AMD EPYC, Intel Xeon).", "HSE06 single point, 6 runs (78 to 81 atoms): 11 to 37 s each on 16 vCPUs (AMD EPYC, Intel Xeon)."]}